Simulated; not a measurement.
{"series": "Selective deposition: Mo(CO)₆ [hexacarbonylmolybdenum] on a layer of each inhibitor on bare Mo(110)", "what_changes": "the inhibitor", "about": "These values are gathered from the members' own records, and the series may have further members that aren't given here. A pair of members is compared in the methods that have both. The methods disagree on it if two put it in opposite orders, each by more than any stated margin, and it's otherwise too close to tell if one is within that margin. Signs are counted likewise. A percentage is null where the mean size is within the margin. Agreement between methods doesn't show that they're right.", "quantities": [{"quantity": "the whole precursor's adsorption energy on the full layer, in eV", "methods_and_checks": ["Plane-wave PAW DFT on slabs in the DFT code. Learned potentials proposed the structures, r²SCAN+rVV10 converged them, and any other method is a single point on those. Energies have no zero-point terms. Each member has the fastest of its searched reactions, by transition-state theory at 250 °C and 10 Pa, so the sort can change along the series. A product can fall back until its by-product leaves, or until a further step uses it up, which is assumed to take a second. An H atom that splits off an arriving molecule on a metal is assumed not to return. The layer is one packing in a small periodic cell, on an ideal slab, and a missing molecule repeats in every cell. A real layer has a range of gaps, and boundaries and dirt, and can spread aside to make room. A co-reactant can also change it, as by hydrolysing a silane's remaining ligands. So these numbers don't say whether a real film grows. No barrier in a layer has been checked against a measurement. Forty cases on layers were searched again, from another seed and with twice the effort. In r²SCAN+rVV10, 76 bound states moved by 0.06 eV on average (5% of the binding), and three were lower by 0.2 to 0.9 eV. 126 reactions' tops moved by 0.15 eV (13% of their mean distance from the gas's level): 12 were lower by 0.2 to 1.3 eV, and 14 higher by 0.2 to 1.0. So the fastest rate at 250 °C moved over a hundredfold on 17 of 75 faces. Both searches share their potentials and their rules for sites, and can miss the same path. These are calculated steps on ideal slabs, and no forecast of whether or where a film grows, even where the methods agree. A rule that we built on such steps called 22 of 50 published cases of selective deposition rightly (44%), where always saying “no selectivity” gets 25."], "members": [{"member": "AcOH [acetic acid]", "r²SCAN+rVV10": -0.58, "rev-vdW-DF2": -0.45, "optB88-vdW": -0.69}, {"member": "BuNH₂ [butylamine]", "r²SCAN+rVV10": -0.4, "rev-vdW-DF2": -0.31, "optB88-vdW": -0.5}, {"member": "BuSH [butanethiol]", "r²SCAN+rVV10": -0.4, "rev-vdW-DF2": -0.31}, {"member": "Et₂S [diethyl sulfide]", "r²SCAN+rVV10": -0.62, "optB88-vdW": -0.66}, {"member": "HCOOH [formic acid]", "r²SCAN+rVV10": -0.39, "rev-vdW-DF2": -0.3, "optB88-vdW": -0.48}, {"member": "HexSH [hexanethiol]", "r²SCAN+rVV10": -0.38, "rev-vdW-DF2": -0.31}, {"member": "Hhfac [hexafluoroacetylacetone (enol)]", "rev-vdW-DF2": -0.31}, {"member": "Hthd [2,2,6,6-tetramethyl-3,5-heptanedione (enol)]", "note": "It binds more strongly beyond a barrier to its entry.", "r²SCAN+rVV10": -0.53, "rev-vdW-DF2": -0.34, "optB88-vdW": -0.59}, {"member": "IMe [1,3-dimethylimidazol-2-ylidene]", "r²SCAN+rVV10": -0.58, "rev-vdW-DF2": -0.46, "optB88-vdW": -0.68}, {"member": "MeSO₃H [methanesulfonic acid]", "rev-vdW-DF2": -0.39, "optB88-vdW": -0.58}, {"member": "OctSH [1-octanethiol]", "r²SCAN+rVV10": -0.38, "rev-vdW-DF2": -0.31}, {"member": "PhNMe₂ [N,N-dimethylaniline]", "r²SCAN+rVV10": -0.62, "rev-vdW-DF2": -0.5, "optB88-vdW": -0.71}, {"member": "Si(nPr)Cl₃ [trichloro(propyl)silane]", "r²SCAN+rVV10": -0.6, "rev-vdW-DF2": -0.47, "optB88-vdW": -0.72}, {"member": "SiMe₂(NMe₂)₂ [bis(dimethylamino)dimethylsilane]", "r²SCAN+rVV10": -0.51, "rev-vdW-DF2": -0.44, "optB88-vdW": -0.66}, {"member": "SiMe₂(nBu)(NMe₂) [butyl(dimethylamino)dimethylsilane]", "r²SCAN+rVV10": -0.53, "rev-vdW-DF2": -0.41, "optB88-vdW": -0.68}, {"member": "SiMe₂(nOct)(NMe₂) [(dimethylamino)dimethyl(octyl)silane]", "rev-vdW-DF2": -0.48, "optB88-vdW": -0.77}, {"member": "SiMe₃(NMe₂) [(dimethylamino)trimethylsilane]", "note": "It binds more strongly beyond a barrier to its entry.", "r²SCAN+rVV10": -0.33, "rev-vdW-DF2": -0.26, "optB88-vdW": -0.43}, {"member": "SiPh(OMe)₃ [trimethoxy(phenyl)silane]", "r²SCAN+rVV10": -0.73, "rev-vdW-DF2": -0.61, "optB88-vdW": -0.87}, {"member": "aniline", "r²SCAN+rVV10": -0.53, "rev-vdW-DF2": -0.42, "optB88-vdW": -0.6}, {"member": "benzaldehyde", "r²SCAN+rVV10": -0.79, "rev-vdW-DF2": -0.54, "optB88-vdW": -0.74}, {"member": "benzotriazole", "r²SCAN+rVV10": -0.63, "rev-vdW-DF2": -0.5, "optB88-vdW": -0.7}, {"member": "hexyne [3-hexyne]", "r²SCAN+rVV10": -0.48, "rev-vdW-DF2": -0.39, "optB88-vdW": -0.58}, {"member": "iPrOH [isopropanol]", "r²SCAN+rVV10": -0.36, "rev-vdW-DF2": -0.25, "optB88-vdW": -0.51}, {"member": "nPrCOOH [butanoic acid]", "rev-vdW-DF2": -0.38, "optB88-vdW": -0.62}, {"member": "pyrrole", "r²SCAN+rVV10": -0.6, "rev-vdW-DF2": -0.48, "optB88-vdW": -0.7}, {"member": "tBuCOOH [pivalic acid]", "r²SCAN+rVV10": -0.45, "rev-vdW-DF2": -0.31, "optB88-vdW": -0.54}]}, {"quantity": "the energy of the fastest reaction's top on the full layer, from the reactants, in eV"}, {"quantity": "the whole precursor's adsorption energy on the layer with one molecule missing, in eV", "methods_and_checks": ["Plane-wave PAW DFT on slabs in the DFT code. Learned potentials proposed the structures, r²SCAN+rVV10 converged them, and any other method is a single point on those. Energies have no zero-point terms. Each member has the fastest of its searched reactions, by transition-state theory at 250 °C and 10 Pa, so the sort can change along the series. A product can fall back until its by-product leaves, or until a further step uses it up, which is assumed to take a second. An H atom that splits off an arriving molecule on a metal is assumed not to return. The layer is one packing in a small periodic cell, on an ideal slab, and a missing molecule repeats in every cell. A real layer has a range of gaps, and boundaries and dirt, and can spread aside to make room. A co-reactant can also change it, as by hydrolysing a silane's remaining ligands. So these numbers don't say whether a real film grows. No barrier in a layer has been checked against a measurement. Forty cases on layers were searched again, from another seed and with twice the effort. In r²SCAN+rVV10, 76 bound states moved by 0.06 eV on average (5% of the binding), and three were lower by 0.2 to 0.9 eV. 126 reactions' tops moved by 0.15 eV (13% of their mean distance from the gas's level): 12 were lower by 0.2 to 1.3 eV, and 14 higher by 0.2 to 1.0. So the fastest rate at 250 °C moved over a hundredfold on 17 of 75 faces. Both searches share their potentials and their rules for sites, and can miss the same path. These are calculated steps on ideal slabs, and no forecast of whether or where a film grows, even where the methods agree. A rule that we built on such steps called 22 of 50 published cases of selective deposition rightly (44%), where always saying “no selectivity” gets 25."], "members": [{"member": "AcOH [acetic acid]", "r²SCAN+rVV10": -0.66, "rev-vdW-DF2": -0.5, "optB88-vdW": -0.74}, {"member": "BuNH₂ [butylamine]", "note": "It binds more strongly beyond a barrier to its entry.", "r²SCAN+rVV10": -0.53, "rev-vdW-DF2": -0.4, "optB88-vdW": -0.66}, {"member": "BuSH [butanethiol]", "r²SCAN+rVV10": -0.51, "rev-vdW-DF2": -0.27}, {"member": "Et₂S [diethyl sulfide]", "rev-vdW-DF2": -3.54, "optB88-vdW": -3.39}, {"member": "HCOOH [formic acid]", "r²SCAN+rVV10": -0.92, "rev-vdW-DF2": -0.67, "optB88-vdW": -0.91}, {"member": "HexSH [hexanethiol]", "r²SCAN+rVV10": -0.51, "rev-vdW-DF2": -0.22, "optB88-vdW": -0.46}, {"member": "Hhfac [hexafluoroacetylacetone (enol)]", "r²SCAN+rVV10": -1.04, "rev-vdW-DF2": -0.75, "optB88-vdW": -1.02}, {"member": "Hthd [2,2,6,6-tetramethyl-3,5-heptanedione (enol)]", "r²SCAN+rVV10": -5.4, "rev-vdW-DF2": -4.74}, {"member": "IMe [1,3-dimethylimidazol-2-ylidene]", "r²SCAN+rVV10": -0.62, "rev-vdW-DF2": -0.51, "optB88-vdW": -0.73}, {"member": "MeSO₃H [methanesulfonic acid]", "r²SCAN+rVV10": -0.46, "rev-vdW-DF2": -0.39, "optB88-vdW": -0.6}, {"member": "OctSH [1-octanethiol]", "r²SCAN+rVV10": -0.44, "rev-vdW-DF2": -0.25, "optB88-vdW": -0.48}, {"member": "PhNMe₂ [N,N-dimethylaniline]", "r²SCAN+rVV10": -5.54, "rev-vdW-DF2": -5.01, "optB88-vdW": -4.8}, {"member": "PhSH [benzenethiol]", "r²SCAN+rVV10": -5.26, "rev-vdW-DF2": -4.77, "optB88-vdW": -4.52}, {"member": "Si(nPr)Cl₃ [trichloro(propyl)silane]", "r²SCAN+rVV10": -0.8, "rev-vdW-DF2": -0.65, "optB88-vdW": -0.88}, {"member": "SiMe₂(NMe₂)₂ [bis(dimethylamino)dimethylsilane]", "r²SCAN+rVV10": -0.63, "rev-vdW-DF2": -0.51, "optB88-vdW": -0.75}, {"member": "SiMe₂(nBu)(NMe₂) [butyl(dimethylamino)dimethylsilane]", "r²SCAN+rVV10": -0.53, "rev-vdW-DF2": -0.38, "optB88-vdW": -0.64}, {"member": "SiMe₃(NMe₂) [(dimethylamino)trimethylsilane]", "r²SCAN+rVV10": -5.73, "rev-vdW-DF2": -5.24, "optB88-vdW": -5.03}, {"member": "SiPh(OMe)₃ [trimethoxy(phenyl)silane]", "r²SCAN+rVV10": -5.32, "rev-vdW-DF2": -4.83, "optB88-vdW": -4.6}, {"member": "aniline", "r²SCAN+rVV10": -0.65, "rev-vdW-DF2": -0.48, "optB88-vdW": -0.67}, {"member": "benzaldehyde", "r²SCAN+rVV10": -5.12, "rev-vdW-DF2": -4.49, "optB88-vdW": -4.23}, {"member": "benzotriazole", "r²SCAN+rVV10": -5.37, "rev-vdW-DF2": -4.81, "optB88-vdW": -4.56}, {"member": "hexyne [3-hexyne]", "r²SCAN+rVV10": -0.52, "rev-vdW-DF2": -0.34, "optB88-vdW": -0.59}, {"member": "iPrOH [isopropanol]", "r²SCAN+rVV10": -0.54, "rev-vdW-DF2": -0.38, "optB88-vdW": -0.63}, {"member": "nPrCOOH [butanoic acid]", "note": "It binds more strongly beyond a barrier to its entry.", "r²SCAN+rVV10": -0.93, "optB88-vdW": -0.73}, {"member": "pyrrole", "r²SCAN+rVV10": -0.57, "rev-vdW-DF2": -0.35, "optB88-vdW": -0.57}, {"member": "tBuCOOH [pivalic acid]", "r²SCAN+rVV10": -0.84, "rev-vdW-DF2": -0.7, "optB88-vdW": -0.94}]}, {"quantity": "the energy of the fastest reaction's top on the layer with one molecule missing, from the reactants, in eV"}]}